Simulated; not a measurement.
{"formula": "CuCoSe4", "space_group": "P2_1/c", "property": "orbital make-up of the electronic states", "method": {"name": "r²SCAN, with Löwdin's projections of the states", "program": "our DFT code", "known_error": "In our tests on 61 crystals, our DFT code and VASP agreed within 0.05 eV on a centre and 1 point on a share nine times in ten, but another choice of orbitals often changes a share by 10 to 60% of itself, and typically moves a centre by 0.1 eV, or by 0.3 for an early metal's d and 0.7 for a metal's p."}, "notes": ["Our DFT code projects the states on free atoms' orbitals, made orthogonal by Löwdin's method, and our own script averages over energy, so counts and shares are approximate.", "A shell's centre is the mean energy of the middle 80% of its filled states, over all its element's atoms, and its marks are the means around their 10% and 90% points. Its count includes its share of the bonds, so a formally empty shell has one too.", "Energies are from the Fermi level, and states are counted down to −12 eV, or −17 for Se 4p. A shell may have gaps between its marks, so its centre is a mean and needn't be a level. Weight in a distant band can pull a mark far out, and the centre too.", "Densities of states are of both spins, and are converged to about 5%, except beside narrow peaks and in dips. Those at the Fermi level are averaged over about 0.1 eV, so beside a steep edge they take in its tail.", "The rest of the states lies in shells that aren't named, such as most elements' outer s, or in no orbital, as between the atoms. Most metals' empty p shells aren't projected on, so their neighbours' counts and shares take in part of that weight.", "These states are calculated without spin–orbit coupling, which would split Se 4p.", "The remaining notes are on the crystal's structure and ground state.", "Without a U, r²SCAN can turn an insulating sulfide or selenide with moments into a metal, as r²SCAN did GaV₄S₈ in our tests, though most such metals had no gap in HSE06 either.", "r²SCAN can give a metal moments that are too large, or that the real one lacks, and can choose the wrong order."], "structure": {"cell": {"a": 6.083, "b": 5.94, "c": 5.953, "beta": 91.32}, "sites": [["Cu", "2a", 0, 0, 0], ["Co", "2d", 0.5, 0, 0.5], ["Se", "4e", 0.1238, 0.1072, 0.3906], ["Se", "4e", 0.3983, 0.6257, 0.374]], "relaxed_in": "r²SCAN", "starting_structure": "a guess, made by putting other elements into another crystal's structure, and relaxing or resizing it with learned potentials"}, "values": {"filled_shells": {"Cu 3d": {"electrons_per_atom": 9.6, "centre_eV": -2.66, "lower_mark_eV": -4.0, "upper_mark_eV": -1.3}, "Co 3d": {"electrons_per_atom": 7.8, "centre_eV": -2.05, "lower_mark_eV": -4.2, "upper_mark_eV": -0.9}, "Se 4p": {"electrons_per_atom": 4.3, "centre_eV": -4.25, "lower_mark_eV": -7.1, "upper_mark_eV": -1.3}}, "states_at_the_fermi_level_per_eV_per_atom": 0.34, "mean_states_per_eV_per_atom_in_ranges_from_the_fermi_level": {"−1.5 to 0 eV": 0.59, "−0.3 to 0 eV": 0.31, "0 to 0.3 eV": 0.34, "0 to 1.5 eV": 0.4}, "shares_at_the_fermi_level_percent": {"Se 4p": 53, "Co 3d": 27, "Cu 3d": 15, "the rest": 6}, "states_at_the_fermi_level_per_eV_per_atom_of_its_element": {"Cu 3d": 0.3, "Co 3d": 0.55, "Se 4p": 0.27}}, "ground_state": {"method": "r²SCAN", "program": "our DFT code", "energy_above_hull_meV_per_atom": 18, "magnetic_order": "ferromagnetic"}, "notes_on_the_results": {"notes": ["Within 1.5 eV of the Fermi level the density of states, per eV and atom and averaged over about 0.1 eV, is highest (0.93) at the lower end of that range. Within 1.5 eV of the Fermi level it is lowest (0.26) at +0.70 eV."]}, "run_times": {"this_property": ["Our DFT code, r²SCAN single point with density of states (12 atoms, 6×6×6 k-mesh, 11×11×11 k-mesh for the density of states, spin-polarised): 97 s on 16 vCPUs (AMD EPYC)."]}}